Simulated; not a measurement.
{"series": "Paramagnetic Ni on a cation's site, where that cation's formal charge and the defect's charge add to +5, with S = 5/2", "what_changes": "the host or the site, and with them perhaps the atom that holds the spin", "about": "These values are gathered from the members' own records, and the series may have further members that aren't given here. A pair of members is compared in the methods that have both. The methods disagree on it if two put it in opposite orders, each by more than any stated margin, and it's otherwise too close to tell if one is within that margin. Signs are counted likewise. A percentage is null where the mean size is within the margin. Agreement between methods doesn't show that they're right.", "quantities": [{"quantity": "the isotropic hyperfine coupling of ⁶¹Ni, in MHz", "methods_and_checks": ["These are calculated by DFT in VASP, in HSE06, a dielectric-dependent PBE0, r²SCAN and PBEsol, all at HSE06's static structure, with no spin–orbit coupling. Even in the hybrids, a small isotropic part can be off by tens of per cent or more for that reason, as each record's tests on radicals show. Each cell has one k-point. For the same spin density a coupling goes as 1/S. Against measured couplings, HSE06's median error in size was 7% for nuclei other than transition-metal guests' own, which passed our check, and 39% for those, which missed it: d³ and d⁵ ions were too small, and the d⁷ and d⁸ ions of Co, Ni and Cu too large."], "members": [{"member": "Ni_La(+2) in hexagonal La₂O₃", "note": "another state is close; the PAW file's error in its metal's a is large; perhaps not the lowest state", "HSE06": 41.5, "DD-PBE0": 40.4, "r²SCAN": 35.7, "PBEsol": 29.0}, {"member": "Ni_Si(+1) in orthorhombic Si₂N₂O", "note": "the PAW file's error in its metal's a is large", "HSE06": 45.5, "DD-PBE0": 47.7, "r²SCAN": 41.8, "PBEsol": 32.7}, {"member": "Ni_Y(+2) in bixbyite Y₂O₃", "note": "on site 2 of Y's 2 kinds (6 O at a mean 2.28 Å in the crystal); another state is close; the PAW file's error in its metal's a is large; perhaps not the lowest state", "HSE06": 47.7, "DD-PBE0": 48.8, "r²SCAN": 40.7, "PBEsol": 34.8}], "agreement": {"margin": 1.0, "all methods": {"on_each_member's_sign": {"agree": 3, "disagree": 0}, "on_each_pair's_order": {"agree": 2, "disagree": 1}}, "DD-PBE0 against HSE06": {"on_each_member's_sign": {"agree": 3, "disagree": 0}, "on_each_pair's_order": {"agree": 3, "disagree": 0}, "mean_difference": 0.733, "mean_absolute_difference_as_percent_of_the_mean_size": 3.3, "mean_absolute_difference_in_changes_between_members_as_percent_of_their_mean_size": 53.2}, "r²SCAN against HSE06": {"on_each_member's_sign": {"agree": 3, "disagree": 0}, "on_each_pair's_order": {"agree": 2, "disagree": 1}, "mean_difference": -5.5, "mean_absolute_difference_as_percent_of_the_mean_size": 12.2, "mean_absolute_difference_in_changes_between_members_as_percent_of_their_mean_size": 53.2}, "PBEsol against HSE06": {"on_each_member's_sign": {"agree": 3, "disagree": 0}, "on_each_pair's_order": {"agree": 3, "disagree": 0}, "mean_difference": -12.7, "mean_absolute_difference_as_percent_of_the_mean_size": 28.4, "mean_absolute_difference_in_changes_between_members_as_percent_of_their_mean_size": 6.5}}}, {"quantity": "the net spin in the space that is nearer to the guest than to any other atom, in electrons", "methods_and_checks": ["These are calculated by DFT in VASP, in HSE06, a dielectric-dependent PBE0, r²SCAN and PBEsol, all at HSE06's static structure, with no spin–orbit coupling. Even in the hybrids, a small isotropic part can be off by tens of per cent or more for that reason, as each record's tests on radicals show. Each cell has one k-point. For the same spin density a coupling goes as 1/S. Against measured couplings, HSE06's median error in size was 7% for nuclei other than transition-metal guests' own, which passed our check, and 39% for those, which missed it: d³ and d⁵ ions were too small, and the d⁷ and d⁸ ions of Co, Ni and Cu too large."], "members": [{"member": "Ni_La(+2) in hexagonal La₂O₃", "note": "another state is close; the PAW file's error in its metal's a is large; perhaps not the lowest state", "HSE06": 2.085, "DD-PBE0": 2.065, "r²SCAN": 1.979, "PBEsol": 1.895}, {"member": "Ni_Si(+1) in orthorhombic Si₂N₂O", "note": "the PAW file's error in its metal's a is large", "HSE06": 1.981, "DD-PBE0": 1.999, "r²SCAN": 1.947, "PBEsol": 1.896}, {"member": "Ni_Y(+2) in bixbyite Y₂O₃", "note": "on site 2 of Y's 2 kinds (6 O at a mean 2.28 Å in the crystal); another state is close; the PAW file's error in its metal's a is large; perhaps not the lowest state", "HSE06": 2.119, "DD-PBE0": 2.136, "r²SCAN": 2.007, "PBEsol": 1.928}], "agreement": {"margin": 0.02, "all methods": {"on_each_member's_sign": {"agree": 3, "disagree": 0}, "on_each_pair's_order": {"agree": 2, "disagree": 0, "too_close_to_tell": 1}}, "DD-PBE0 against HSE06": {"on_each_member's_sign": {"agree": 3, "disagree": 0}, "on_each_pair's_order": {"agree": 3, "disagree": 0}, "mean_difference": 0.005, "mean_absolute_difference_as_percent_of_the_mean_size": 0.9, "mean_absolute_difference_in_changes_between_members_as_percent_of_their_mean_size": 27.5}, "r²SCAN against HSE06": {"on_each_member's_sign": {"agree": 3, "disagree": 0}, "on_each_pair's_order": {"agree": 3, "disagree": 0}, "mean_difference": -0.084, "mean_absolute_difference_as_percent_of_the_mean_size": 4.1, "mean_absolute_difference_in_changes_between_members_as_percent_of_their_mean_size": 56.5}, "PBEsol against HSE06": {"on_each_member's_sign": {"agree": 3, "disagree": 0}, "on_each_pair's_order": {"agree": 2, "disagree": 0, "too_close_to_tell": 1}, "mean_difference": -0.155, "mean_absolute_difference_as_percent_of_the_mean_size": 7.5, "mean_absolute_difference_in_changes_between_members_as_percent_of_their_mean_size": 76.8}}}]}